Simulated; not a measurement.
{"material": "Cmc2₁ MoP₂(010) on Fm-3m Tl₂PtCl₆(100)", "family": "metals on semiconductors and insulators", "design": {"substrate": "Tl2PtCl6", "film": "MoP2", "fit": 1}, "method": "One abrupt interface between two stoichiometric slabs in vacuum, at 0 K, with the film strained to the substrate. Indices are on the axes of each space group's standard setting. Each crystal was relaxed beforehand in r²SCAN+rVV10 in VASP. The learned potential PET-MAD ranked its faces and endings, and with D3 chose the arrangement, and but for magnetic metals and some other magnets set the film's thinning and inner displacements and each slab's far face, which DFT holds as they are. r²SCAN+rVV10 in our DFT code (PAW, 480 eV, dipole correction) relaxed up to 6 Å on each side of the interface, and the same atoms of each slab alone, for up to three pairs of endings. The values are those of the pair with the highest work of separation less the cost of its two cuts, which is the potential's less what the bare slabs gain in DFT. Band edges are those of the unstrained bulk crystals in HSE06, plus any spin–orbit shift from r²SCAN in VASP, lined up by the atoms' potentials in each slab's middle, and followed to the interface along any field there.", "check_against_measurements": {"summary": "The barriers were compared with published measurements on 249 pairs, whatever face was measured and with a pair's two barriers related by its measured gap, and were 0.45 eV off for electrons and 0.53 for holes (root mean square), with the largest misses on wide gaps. Their differences between two substrates under one metal beat predicting none, though for electrons only narrowly without the gaps of over 5 eV, but those between two metals on one substrate didn't: they were 0.44 eV off against 0.38, though 70% of those measured at 0.2 eV or more had the right sign. The works were compared with those of 62 pairs, mostly from liquid drops on ceramics or glass and then raised by 28% (the median by which the solid metals' calculated surface energies exceed their liquids' measured surface tensions), and were 0.76 J/m² too high on average, most of all on nitrides, SiC and diamond, and their differences were worse than predicting none (1.04 against 0.54 J/m²). The dipole is unchecked. Where two metals' barriers were calculated to differ by 0.65 eV or more, the measured difference was typically a third of that, so a ranking of metals is the calculation's, and may not hold in real contacts. The 25 electron barriers that were calculated at 0.6 eV or less, with 1.5 eV or more for holes, were 0.5 eV too low on average. About a fifth of the library was added after this comparison: most of its magnets, ordered alloys and semimetals, every crystal of over 24 atoms, and those with Pr, Nd or a noble gas. Eleven electron barriers with those metals, seven of them Cr's, were then 0.77 eV off, or 0.43 without Cr on BN, which was 2.2 eV too low. Three more were stopped unfinished.", "properties": {"electron barrier": {"bar": "missed, with an error in a change of substrate of 0.63 eV, against a bar of 0.40 and 1.31 for predicting no change", "least_change_taken_as_resolved": "0.65 eV"}, "hole barrier": {"bar": "missed, with an error in a change of substrate of 0.80 eV, against a bar of 0.40 and 1.71 for predicting no change", "least_change_taken_as_resolved": "0.8 eV"}}, "failed": {"a barrier's change between two metals on one substrate": "an error of 0.44 eV, against a bar of 0.40 and 0.38 for predicting no change", "work of separation": "an error in a change of 1.04 J/m², against a bar of 0.45 and 0.54 for predicting no change"}}, "known_limit": "Against measurements of liquid metals on crystals with a gap, this method's works of separation did worse than predicting no change. They are those of ideal, clean faces, and can be many times the measured ones, above all on diamond, SiC and nitrides. Our DFT code often warns that a k-mesh, which is shifted off Γ, lacks the crystal's symmetry. For 107 bulk crystals with that warning, the HSE06 gaps were within 0.1 eV of VASP's. Its effect on the slabs is untested.", "warnings": ["Nothing tests how far the two crystals would react in time, or whether this interface could be grown. Other faces, endings or oxygen contents can give very different values."], "caution": "Some of these results are doubtful; see the notes after them.", "substrate": {"formula": "Tl2PtCl6", "space_group": "Fm-3m", "lattice_lengths_A": [9.698, 9.698, 9.698], "face": "(100)", "cells_in_the_ending": 1, "outer_planes_before_relaxing": "TlCl, PtCl₄ at 2.4 Å (the cut goes through a plane of Tl₂Cl₂, and leaves it partly filled, with TlCl)", "on_the_relaxed_bare_face": "each element's outermost atom lies at a depth of 0.0 Å for Cl, 0.4 Å for Tl and 2.3 Å for Pt", "hse06_gap_eV": 2.56, "r2scan_rvv10_gap_without_spin_orbit_coupling_eV": 1.67, "spin_orbit_coupling_included": true, "bare_ionisation_energy_eV": 6.97, "bare_electron_affinity_eV": 4.41}, "film": {"formula": "MoP2", "space_group": "Cmc2_1", "lattice_lengths_A": [3.156, 11.183, 4.99], "face": "(010)", "cells_in_the_ending": 1, "outer_planes_before_relaxing": "P, MoP at 1.3 Å", "on_the_relaxed_bare_face": "each element's outermost atom lies at a depth of 0.0 Å for P and 1.3 Å for Mo", "note": "The lattice lengths are the unstrained crystal's, and the bare levels the strained film's.", "bare_work_function_eV": 5.0}, "fit": "6 cells of MoP₂(010) on 2 of Tl₂PtCl₆(100), with [001] along [001], in 94.0 Å² and 180 atoms; the film is strained by +2.4% and −2.8% in the plane and +0.4% along its normal", "values": {"electron_barrier_eV": 0.47, "hole_barrier_eV": 2.09, "work_of_separation_J_per_m2": 0.21, "shortest_distance_across_A": 3.0, "interface_dipole_eV": 0.11}, "standard_errors": {"electron_barrier_eV": 0.2, "hole_barrier_eV": 0.2, "interface_dipole_eV": 0.2}, "definitions": {"electron_barrier_eV": "The substrate's conduction edge less the Fermi level.", "hole_barrier_eV": "The Fermi level less the substrate's valence edge.", "work_of_separation_J_per_m2": "The energy to part the interface into two relaxed slabs, with the film still strained.", "shortest_distance_across_A": "The shortest distance between an atom of the substrate and one of the film.", "interface_dipole_eV": "How far joining raises the film's levels against the substrate's, from where a common vacuum level puts them.", "standard_errors": "Rough allowances for tied endings, a field in a slab, charge in r²SCAN's bands or a semimetal's gap on the k-mesh. They aren't statistical, and leave out the method's own error."}, "search": ["the learned potential PET-MAD, with D3's dispersion, relaxed 32 placings, and has a work of separation of 0.26 J/m² for this one", "Tl₂PtCl₆ ends, before relaxing and in one cell of its face, in TlCl, PtCl₄ at 2.4 Å (the cut goes through a plane of Tl₂Cl₂, and leaves it partly filled, with TlCl)", "MoP₂ ends, before relaxing and in one cell of its face, in P, MoP at 1.3 Å"], "other_endings": [], "bonding": "shortest distance across 3.00 Å (P–Tl, the film's atom first); contacts within 1.17 times their covalent radii and 0.7 Å of both atoms' shortest: none", "structure": {"cell_A": [[6.857, 6.857, 0.0], [-6.857, 6.857, 0.0], [0.0, 0.0, 50.4]], "symbols": "Tl Cl Pt Cl Cl Cl Cl Cl Tl Tl Cl Pt Cl Cl Cl Cl Cl Tl Tl Cl Pt Cl Cl Cl Cl Cl Tl Tl Cl Pt Cl Cl Cl Cl Cl Tl Tl Cl Pt Cl Cl Cl Cl Cl Tl Tl Cl Pt Cl Cl Cl Cl Cl Tl Tl Cl Pt Cl Cl Cl Cl Cl Tl Tl Cl Pt Cl Cl Cl Cl Cl Tl P Mo P P Mo P P Mo P P Mo P P Mo P P Mo P P Mo P P Mo P P Mo P P Mo P P Mo P P Mo P P Mo P P Mo P P Mo P P Mo P P Mo P P Mo P P Mo P P Mo P P Mo P P Mo P P Mo P P Mo P P Mo P P Mo P P Mo P P Mo P P Mo P P Mo P P Mo P P Mo P P Mo P P Mo P P Mo P P Mo P", "substrate_atoms": 72, "positions_from_the_learned_potential_A": [[-3.44, 6.86, 6.93], [3.42, 3.42, 6.61], [-3.43, 10.28, 8.94], [1.77, 5.07, 8.96], [-1.78, 8.63, 8.96], [-5.07, 8.62, 8.97], [5.06, 5.08, 8.96], [-3.43, 10.28, 11.28], [0.01, 3.43, 11.39], [-3.43, 6.85, 11.46], [6.86, 6.86, 11.53], [0.0, 0.0, 13.87], [-1.65, 8.5, 13.87], [1.65, 5.21, 13.87], [5.21, 5.21, 13.87], [1.65, 1.65, 13.87], [0.0, 13.71, 16.2], [-3.43, 6.86, 16.29], [0.0, 3.43, 16.29], [-3.43, 10.29, 16.39], [3.43, 3.43, 18.72], [1.78, 5.07, 18.72], [-1.78, 8.64, 18.72], [1.78, 1.78, 18.72], [5.07, 5.07, 18.72], [3.41, 3.44, 21.06], [0.01, 3.43, 21.09], [-3.42, 6.85, 21.11], [-0.01, 0.03, 21.29], [0.01, 13.7, 23.62], [-1.69, 8.53, 23.5], [1.63, 5.26, 23.86], [5.17, 5.23, 23.57], [-5.2, 8.5, 23.62], [0.07, 13.63, 25.98], [-0.09, 3.35, 25.45], [3.41, 6.86, 6.93], [3.42, 10.28, 6.61], [3.43, 10.28, 8.94], [1.77, 11.93, 8.96], [5.07, 8.63, 8.96], [1.78, 8.62, 8.97], [-1.79, 5.08, 8.96], [3.43, 10.28, 11.28], [0.01, 10.28, 11.39], [3.43, 6.85, 11.46], [-0.0, 6.86, 11.53], [-0.0, 6.86, 13.87], [5.21, 8.5, 13.87], [1.65, 12.07, 13.87], [-1.65, 5.21, 13.87], [1.65, 8.5, 13.87], [-0.0, 6.86, 16.2], [3.43, 6.86, 16.29], [0.0, 10.29, 16.29], [3.43, 10.29, 16.39], [3.43, 10.29, 18.72], [1.78, 11.93, 18.72], [5.07, 8.64, 18.72], [1.78, 8.64, 18.72], [-1.78, 5.07, 18.72], [3.43, 10.28, 21.06], [0.01, 10.29, 21.01], [3.43, 6.86, 21.13], [0.07, 6.78, 21.37], [-0.03, 6.9, 23.7], [5.18, 8.47, 23.64], [-5.2, 5.2, 23.57], [-1.69, 5.25, 23.68], [1.64, 8.53, 23.67], [-0.16, 7.1, 26.06], [-0.09, 10.31, 25.28], [3.0, 4.13, 43.79], [2.79, 6.21, 42.41], [1.84, 2.97, 42.36], [3.55, 4.67, 40.69], [1.09, 4.5, 40.46], [1.22, 2.35, 39.23], [1.78, 5.19, 38.16], [3.95, 5.09, 36.94], [0.68, 4.12, 36.67], [-2.17, 10.4, 35.13], [2.23, 3.37, 34.86], [0.07, 3.47, 33.63], [2.94, 4.06, 32.57], [2.81, 6.22, 31.34], [1.84, 2.95, 31.12], [3.55, 4.68, 29.44], [-3.5, 9.06, 29.38], [1.32, 2.46, 28.03], [-0.43, 0.71, 43.79], [-0.64, 2.78, 42.41], [5.27, 6.4, 42.36], [0.12, 1.24, 40.69], [4.52, 7.93, 40.46], [4.65, 5.78, 39.23], [-1.65, 1.76, 38.16], [0.52, 1.66, 36.94], [4.11, 7.54, 36.67], [-5.6, 6.97, 35.13], [5.66, 6.8, 34.86], [3.5, 6.9, 33.63], [-0.49, 0.63, 32.57], [-0.62, 2.78, 31.34], [5.26, 6.38, 31.11], [0.13, 1.27, 29.43], [-0.06, 12.51, 29.37], [4.7, 5.83, 27.99], [-1.57, 8.71, 43.79], [-1.78, 10.78, 42.41], [-2.73, 7.54, 42.36], [-1.03, 9.24, 40.69], [-3.48, 9.07, 40.46], [-3.35, 6.92, 39.23], [-2.79, 9.76, 38.16], [-0.62, 9.66, 36.94], [-3.89, 8.69, 36.67], [0.11, 8.12, 35.13], [-2.34, 7.94, 34.86], [-4.5, 8.04, 33.63], [-1.64, 8.63, 32.57], [-1.76, 10.78, 31.33], [-2.74, 7.52, 31.1], [-1.04, 9.22, 29.44], [-1.21, 6.77, 29.36], [-3.29, 6.99, 27.98], [-5.0, 5.28, 43.79], [-5.21, 7.35, 42.41], [0.7, 10.97, 42.36], [-4.45, 5.81, 40.69], [-0.05, 12.5, 40.46], [0.08, 10.35, 39.23], [-6.22, 6.33, 38.16], [-4.05, 6.23, 36.94], [-0.46, 12.12, 36.67], [-3.32, 4.69, 35.13], [1.09, 11.37, 34.86], [-1.07, 11.47, 33.63], [-5.07, 5.21, 32.57], [-5.2, 7.36, 31.33], [0.69, 10.96, 31.1], [-4.43, 5.84, 29.43], [2.24, 10.21, 29.38], [0.17, 10.44, 28.12], [0.72, 6.42, 43.79], [0.5, 8.49, 42.41], [-0.45, 5.25, 42.36], [1.26, 6.96, 40.69], [-1.2, 6.79, 40.46], [-1.07, 4.63, 39.23], [-0.5, 7.47, 38.16], [1.66, 7.37, 36.94], [-1.6, 6.4, 36.67], [2.4, 5.83, 35.13], [-0.05, 5.66, 34.86], [-2.22, 5.76, 33.63], [0.65, 6.35, 32.57], [0.52, 8.5, 31.33], [-0.46, 5.25, 31.11], [1.28, 6.97, 29.43], [1.08, 4.5, 29.4], [-0.98, 4.7, 28.04], [-2.71, 2.99, 43.79], [-2.93, 5.06, 42.41], [2.98, 8.68, 42.36], [-2.17, 3.53, 40.69], [2.23, 10.22, 40.46], [2.36, 8.06, 39.23], [-3.93, 4.05, 38.16], [-1.77, 3.94, 36.94], [1.83, 9.83, 36.67], [-1.03, 2.4, 35.13], [3.38, 9.09, 34.86], [1.21, 9.19, 33.63], [-2.78, 2.92, 32.57], [-2.91, 5.07, 31.33], [2.98, 8.67, 31.11], [-2.14, 3.51, 29.45], [4.51, 7.91, 29.39], [2.47, 8.14, 28.0]], "relaxed_positions_A": [[-3.44, 6.86, 6.93], [3.42, 3.42, 6.61], [-3.43, 10.28, 8.94], [1.77, 5.07, 8.96], [-1.78, 8.63, 8.96], [-5.07, 8.62, 8.97], [5.06, 5.08, 8.96], [-3.43, 10.28, 11.28], [0.01, 3.43, 11.39], [-3.43, 6.85, 11.46], [6.86, 6.86, 11.53], [0.0, 0.0, 13.87], [-1.65, 8.5, 13.87], [1.65, 5.21, 13.87], [5.21, 5.21, 13.87], [1.65, 1.65, 13.87], [0.0, 13.71, 16.2], [-3.43, 6.86, 16.29], [0.0, 3.43, 16.29], [-3.43, 10.29, 16.39], [3.43, 3.43, 18.72], [1.78, 5.07, 18.72], [-1.78, 8.64, 18.72], [1.78, 1.78, 18.72], [5.07, 5.07, 18.72], [3.41, 3.43, 21.04], [0.0, 3.43, 21.11], [-3.45, 6.84, 21.12], [-0.01, 0.04, 21.18], [-0.01, 13.71, 23.5], [-1.72, 8.46, 23.4], [1.62, 5.23, 23.64], [5.15, 5.26, 23.41], [-5.2, 8.47, 23.52], [0.0, 13.66, 25.85], [-0.09, 3.36, 25.43], [3.41, 6.86, 6.93], [3.42, 10.28, 6.61], [3.43, 10.28, 8.94], [1.77, 11.93, 8.96], [5.07, 8.63, 8.96], [1.78, 8.62, 8.97], [-1.79, 5.08, 8.96], [3.43, 10.28, 11.28], [0.01, 10.28, 11.39], [3.43, 6.85, 11.46], [-0.0, 6.86, 11.53], [0.0, 6.86, 13.87], [5.21, 8.5, 13.87], [1.65, 12.07, 13.87], [-1.65, 5.21, 13.87], [1.65, 8.5, 13.87], [0.0, 6.86, 16.2], [3.43, 6.86, 16.29], [0.0, 10.29, 16.29], [3.43, 10.29, 16.39], [3.43, 10.29, 18.72], [1.78, 11.93, 18.72], [5.07, 8.64, 18.72], [1.78, 8.64, 18.72], [-1.78, 5.07, 18.72], [3.43, 10.28, 21.04], [-0.0, 10.28, 21.05], [3.4, 6.86, 21.13], [0.02, 6.77, 21.23], [-0.04, 6.85, 23.56], [5.18, 8.49, 23.5], [-5.23, 5.21, 23.45], [-1.7, 5.22, 23.55], [1.62, 8.48, 23.5], [-0.1, 6.97, 25.9], [-0.16, 10.28, 25.23], [3.03, 4.14, 43.92], [2.82, 6.22, 42.53], [1.87, 2.98, 42.49], [3.57, 4.68, 40.81], [1.12, 4.51, 40.58], [1.25, 2.36, 39.35], [1.81, 5.2, 38.28], [3.98, 5.1, 37.06], [0.71, 4.13, 36.79], [-2.15, 10.41, 35.25], [2.26, 3.38, 34.98], [0.1, 3.48, 33.75], [2.97, 4.08, 32.7], [2.84, 6.24, 31.44], [1.87, 2.98, 31.24], [3.58, 4.7, 29.61], [-3.48, 9.06, 29.45], [1.31, 2.42, 28.14], [-0.4, 0.72, 43.92], [-0.61, 2.79, 42.53], [5.3, 6.4, 42.49], [0.14, 1.25, 40.81], [4.54, 7.94, 40.58], [4.68, 5.79, 39.35], [-1.62, 1.77, 38.28], [0.55, 1.67, 37.06], [4.14, 7.55, 36.79], [-5.57, 6.98, 35.25], [5.69, 6.81, 34.98], [3.53, 6.91, 33.75], [-0.46, 0.65, 32.69], [-0.59, 2.81, 31.44], [5.3, 6.41, 31.23], [0.15, 1.27, 29.58], [-0.04, 12.5, 29.45], [4.7, 5.8, 28.12], [-1.54, 8.72, 43.92], [-1.76, 10.79, 42.53], [-2.7, 7.55, 42.49], [-1.0, 9.25, 40.81], [-3.46, 9.08, 40.58], [-3.32, 6.93, 39.35], [-2.76, 9.77, 38.28], [-0.6, 9.67, 37.06], [-3.86, 8.7, 36.79], [0.14, 8.13, 35.25], [-2.31, 7.95, 34.98], [-4.47, 8.05, 33.75], [-1.6, 8.65, 32.7], [-1.73, 10.81, 31.44], [-2.7, 7.55, 31.23], [-1.0, 9.25, 29.62], [-1.19, 6.78, 29.44], [-3.28, 6.97, 28.1], [-4.97, 5.29, 43.92], [-5.18, 7.36, 42.53], [0.72, 10.98, 42.49], [-4.43, 5.82, 40.81], [-0.03, 12.51, 40.58], [0.1, 10.36, 39.35], [-6.19, 6.34, 38.28], [-4.02, 6.24, 37.06], [-0.43, 12.13, 36.79], [-3.29, 4.7, 35.25], [1.12, 11.38, 34.98], [-1.05, 11.48, 33.75], [-5.03, 5.23, 32.7], [-5.16, 7.38, 31.44], [0.73, 10.99, 31.24], [-4.41, 5.85, 29.59], [2.25, 10.21, 29.47], [0.16, 10.41, 28.21], [0.74, 6.43, 43.92], [0.53, 8.5, 42.53], [-0.42, 5.26, 42.49], [1.29, 6.97, 40.81], [-1.17, 6.8, 40.58], [-1.04, 4.64, 39.35], [-0.48, 7.48, 38.28], [1.69, 7.38, 37.06], [-1.58, 6.41, 36.79], [2.43, 5.84, 35.25], [-0.03, 5.67, 34.98], [-2.19, 5.77, 33.75], [0.68, 6.37, 32.69], [0.56, 8.52, 31.44], [-0.42, 5.27, 31.23], [1.3, 6.99, 29.58], [1.09, 4.5, 29.45], [-1.02, 4.68, 28.14], [-2.68, 3.0, 43.92], [-2.9, 5.07, 42.53], [3.01, 8.69, 42.49], [-2.14, 3.54, 40.81], [2.26, 10.23, 40.58], [2.39, 8.07, 39.35], [-3.9, 4.06, 38.28], [-1.74, 3.95, 37.06], [1.85, 9.84, 36.79], [-1.0, 2.41, 35.25], [3.4, 9.1, 34.98], [1.24, 9.2, 33.75], [-2.74, 2.94, 32.7], [-2.87, 5.1, 31.44], [3.02, 8.69, 31.24], [-2.13, 3.54, 29.61], [4.52, 7.91, 29.44], [2.45, 8.14, 28.12]], "largest_force_eV_per_A": 0.052}, "notes_on_the_results": {"warnings": ["Tl₂PtCl₆'s bare levels, and so the dipole, are those of its partly filled plane, and may be far from a real surface's. So may the line-up, where the crystals hardly bond.", "The Fermi level has reached r²SCAN's own conduction band, whose carriers hold it back, so the barriers are less sure. The edges are read just behind the relaxed atoms."]}, "run_times": ["structure search with the learned potential PET-MAD and D3 (180 atoms): 322 s on 16 vCPUs (AMD EPYC).", "r²SCAN+rVV10 potentials and edges of a bulk crystal in our DFT code (9 atoms): 7 s on 16 vCPUs (AMD EPYC).", "HSE06 band edges of a bulk crystal in our DFT code (9 atoms): 12 s on 16 vCPUs (AMD EPYC).", "r²SCAN+rVV10 relaxation of a slab in our DFT code, 3 runs (72 to 180 atoms): 72 to 1,201 s each on 16 vCPUs (Intel Xeon).", "r²SCAN+rVV10 single point of a slab in our DFT code (180 atoms): 425 s on 60 vCPUs (Intel Xeon).", "r²SCAN+rVV10 single point of a slab in our DFT code, 2 runs (72 to 108 atoms): 106 to 149 s each on 16 vCPUs (Intel Xeon)."]}